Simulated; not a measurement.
{"formula": "ZrCo6Si4", "space_group": "P-6m2", "property": "Bader charges", "method": {"name": "r²SCAN, with Bader's analysis of the density", "program": "our DFT code", "known_error": "In our tests on over 100 crystals, our DFT code's and VASP's mean charges of an element differed by 0.01 e in the median, and by about 0.3 e at most, in perchlorates, where our DFT code's match a calculation with all the electrons."}, "notes": ["Sites are numbered by element in the order of the structure's list, and are given only where an element's atoms differ by 0.05 e or more.", "A Bader charge is not an oxidation state: in a salt it's usually smaller, and in an alloy it also counts how the atoms share the space.", "Our own script averages the atoms' charges, and gives any maximum of the density on a bond between two like atoms of a non-metal or metalloid to those atoms.", "Electrons between the atoms, as in an electride, count as an atom's unless the density has a maximum there.", "The remaining notes are on the crystal's structure and ground state.", "r²SCAN can give a metal moments that are too large, or that the real one lacks, and can choose the wrong order."], "values": {"mean_charges_e": {"Zr": 1.74, "Co": -0.45, "Si": 0.24}, "charges_of_unlike_sites_e": {"Co1": -0.42, "Co2": -0.49, "Si1": 0.45, "Si2": 0.18}, "mean_basin_volumes_Å3": {"Zr": 13.1, "Co": 11.8, "Si": 11.3}}, "structure": {"cell": {"a": 6.477, "c": 3.554}, "sites": [["Zr", "1a", 0, 0, 0], ["Co", "3j", 0.534, 0.466, 0], ["Co", "3k", 0.2034, 0.7966, 0.5], ["Si", "1c", "1/3", "2/3", 0], ["Si", "3k", 0.8022, 0.1978, 0.5]], "relaxed_in": "r²SCAN", "starting_structure": "a guess, made by putting other elements into another crystal's structure, and relaxing or resizing it with learned potentials"}, "ground_state": {"method": "r²SCAN", "program": "our DFT code", "energy_above_hull_meV_per_atom": 0, "magnetic_order": "antiferromagnetic"}, "run_times": {"this_property": ["Our DFT code, r²SCAN single point with Bader charges (22 atoms, 448 k-points, spin-polarised): 72 s on 16 vCPUs (AMD EPYC)."]}}